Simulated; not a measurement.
{"formula": "ScGeF7", "space_group": "P2_1/m", "property": "Bader charges", "method": {"name": "r²SCAN, with Bader's analysis of the density", "program": "our DFT code", "known_error": "In our tests on over 100 crystals, our DFT code's and VASP's mean charges of an element differed by 0.01 e in the median, and by about 0.3 e at most, in perchlorates, where our DFT code's match a calculation with all the electrons."}, "notes": ["A Bader charge is not an oxidation state: in a salt it's usually smaller, and in an alloy it also counts how the atoms share the space.", "Our own script averages the atoms' charges, and gives any maximum of the density on a bond between two like atoms of a non-metal or metalloid to those atoms.", "The remaining notes are on the crystal's structure and ground state.", "The gap of a halide in r²SCAN is typically 25 to 35% too narrow, by our tests."], "values": {"mean_charges_e": {"Sc": 2.33, "Ge": 2.85, "F": -0.74}, "mean_basin_volumes_Å3": {"Sc": 8.2, "Ge": 5.4, "F": 13.4}}, "structure": {"cell": {"a": 5.544, "b": 5.267, "c": 7.853, "beta": 107.21}, "sites": [["Sc", "2e", 0.125, 0.25, 0.2005], ["Ge", "2e", 0.3429, 0.25, 0.7299], ["F", "2a", 0, 0, 0], ["F", "2e", 0.2697, 0.25, 0.4923], ["F", "2e", 0.4185, 0.25, 0.9614], ["F", "4f", 0.1073, 0.0031, 0.7077], ["F", "4f", 0.4206, 0.5091, 0.266]], "relaxed_in": "r²SCAN", "starting_structure": "a guess, made by putting other elements into another crystal's structure, and relaxing or resizing it with learned potentials"}, "ground_state": {"method": "r²SCAN", "program": "our DFT code", "energy_above_hull_meV_per_atom": 0, "magnetic_order": "none"}, "notes_on_the_results": {"notes": ["The basins leave out 2% of the cell, where the density is under 0.001 electrons per bohr³."]}, "run_times": {"this_property": ["Our DFT code, r²SCAN single point with Bader charges (18 atoms, 180 k-points): 9 s on 16 vCPUs (AMD EPYC)."]}}